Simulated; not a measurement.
{"title": "Ordered monolayers of R–NH₂ (R = octyl) on bare wurtzite ZnO(10-10)", "method": "Plane-wave PAW DFT in VASP 6.6.1, at 0 K with no vibrations. rev-vdW-DF2 relaxed the structures, and r²SCAN+rVV10, optB88-vdW and BEEF-vdW are single points on those. The three vdW-DFs use VASP's recommended PAW datasets at 500 eV, and r²SCAN+rVV10 harder ones at 600 eV. The single points have real-space projectors, a dipole correction and on a metal a finer mesh of k-points than the relaxations. Smearing is Gaussian, of 0.15 eV on a metal and otherwise 0.03, and energies are extrapolated to none. At each density, rigid molecules with extended chains were packed from random starts, the learned potential PET-MAD-S with D3 relaxed and varied the best of those, and DFT relaxed the lowest few. The free molecule is the lowest of up to four conformers, with its chain extended. A second search on the potential began from the lowest arrangements of the heads and their protons that it had found with ethyl tails.", "known_errors": "This kind of calculation missed our marks against measured monolayers, each of which was compared at its measured density, or else at the one with the lowest energy per molecule. For 33 layers the change of work function was off by 0.5 to 0.6 eV (69 to 87%, by the functional), mostly too negative, which is about as poor as guessing one value. Only 8 of those were measured from a clean face, and there rev-vdW-DF2 was off by 0.4 eV (56%). The tilts of 22 were off by 23° (109%), mostly too large. The thicknesses of 13 were off by 18%, and the densities of 18 by 19%, both mostly too small. The energies are unchecked. A second, harder search of 55 random layers found a packing over 0.1 eV lower for 3 of them, by up to 0.3 eV (16%). It moved their changes of work function, which depend strongly on the packing, by about 0.14 eV (12%) on average, and by up to 1.6 eV. Finer k-points moved 16 layers' energies by at most 0.02 eV (0.3% on average). The layer is a perfect crystal with at most three molecules in its cell, on a flat face. So small a cell can space the heads unevenly, which overstates a layer's crowding. A real layer has disordered chains, domains and pinholes, and may rebuild the face, as thiolates do on Cu, Ag and Au by binding adatoms. The search started from the stated form of the head, with acidic protons free to move, so another form may be lower. No barrier to forming the layer, or to its falling apart, was calculated. The energies leave out the entropy that a gas loses on binding, and any solvent, so they don't by themselves say which density forms. ", "face": {"name": "bare wurtzite ZnO(10-10)", "made": "The slab was cut from the bulk crystal, with 4 bilayers, of which the lowest 2 are held. Its back is bare and relaxed. It keeps the lattice constants of r²SCAN+rVV10, and was relaxed again in each layer's own cell."}, "molecule": {"formula": "C₈H₁₉N", "smiles": "NCCCCCCCC", "R": "octyl"}, "equation": "R–NH₂ → RNH₂*", "notation": "* marks what is on the face, and a negative energy is downhill from the clean face and the gas. A tilt is from the face's normal, and the thickness runs from the clean face's highest atom to each molecule's highest, both other than H, and is averaged over the cell's molecules. The change of work function is that of the vacuum level over the face, against that under the slab. It leaves out band bending.", "layers": [{"molecules_per_nm²": 4.47, "area_per_molecule_Å²": 22.3, "molecules_in_the_cell": 3, "k_points": "2×3", "energy_of_the_equation_per_molecule_eV": {"rev-vdW-DF2": -1.87, "r²SCAN+rVV10": -2.0, "optB88-vdW": -2.21, "BEEF-vdW": -1.43}, "energy_per_area_in_rev-vdW-DF2_eV_per_nm²": -8.4, "change_of_work_function_eV": {"rev-vdW-DF2": -2.6, "r²SCAN+rVV10": -2.59, "optB88-vdW": -2.61, "BEEF-vdW": -2.57}, "tilt_of_each_tail_degrees": [43, 41, 41], "thickness_Å": 9.2, "gauche_bonds_within_the_cell's_tails": 0, "each_molecule's_bonds_to_the_face_Å": ["N–Zn 2.10", "N–Zn 2.07", "N–Zn 2.14"], "packings_relaxed_with_the_potential": 234, "DFT's_other_packings_above_it_eV_per_molecule": [0.02, 0.04]}, {"molecules_per_nm²": 3.98, "area_per_molecule_Å²": 25.1, "molecules_in_the_cell": 2, "k_points": "2×3", "energy_of_the_equation_per_molecule_eV": {"rev-vdW-DF2": -1.95, "r²SCAN+rVV10": -2.07, "optB88-vdW": -2.29, "BEEF-vdW": -1.55}, "energy_per_area_in_rev-vdW-DF2_eV_per_nm²": -7.8, "change_of_work_function_eV": {"rev-vdW-DF2": -2.47, "r²SCAN+rVV10": -2.46, "optB88-vdW": -2.48, "BEEF-vdW": -2.44}, "tilt_of_each_tail_degrees": [48, 47], "thickness_Å": 8.5, "gauche_bonds_within_the_cell's_tails": 0, "each_molecule's_bonds_to_the_face_Å": ["N–Zn 2.10", "N–Zn 2.07"], "packings_relaxed_with_the_potential": 236, "DFT's_other_packings_above_it_eV_per_molecule": [0.04, 0.05]}, {"molecules_per_nm²": 2.98, "area_per_molecule_Å²": 33.5, "molecules_in_the_cell": 1, "k_points": "3×3", "energy_of_the_equation_per_molecule_eV": {"rev-vdW-DF2": -2.07, "r²SCAN+rVV10": -2.2, "optB88-vdW": -2.41, "BEEF-vdW": -1.67}, "energy_per_area_in_rev-vdW-DF2_eV_per_nm²": -6.2, "change_of_work_function_eV": {"rev-vdW-DF2": -2.06, "r²SCAN+rVV10": -2.06, "optB88-vdW": -2.07, "BEEF-vdW": -2.04}, "tilt_of_each_tail_degrees": [60], "thickness_Å": 6.8, "gauche_bonds_within_the_cell's_tails": 0, "each_molecule's_bonds_to_the_face_Å": ["N–Zn 2.06"], "packings_relaxed_with_the_potential": 240, "DFT's_other_packings_above_it_eV_per_molecule": [0.04, 0.06]}], "between_the_densities": {"molecules_per_nm²_with_the_lowest_energy_per_molecule": {"rev-vdW-DF2": 2.98, "r²SCAN+rVV10": 2.98, "optB88-vdW": 2.98, "BEEF-vdW": 2.98}, "one_density_is_within_0.05_eV_of_the_lowest_in_every_method": true, "energy_of_each_added_molecule_eV": {"from 2.98 to 3.98 per nm²": {"rev-vdW-DF2": -1.6, "r²SCAN+rVV10": -1.7, "optB88-vdW": -1.9, "BEEF-vdW": -1.2}, "from 3.98 to 4.47 per nm²": {"rev-vdW-DF2": -1.2, "r²SCAN+rVV10": -1.4, "optB88-vdW": -1.6, "BEEF-vdW": -0.5}}, "note": "An added molecule's energy is a small difference between two layers, which magnifies their errors several times."}, "structure_of_one_layer": {"molecules_per_nm²": 4.47, "cell_Å": [[12.903, 0.0, 0.0], [0.0, 5.196, 0.0], [0.0, 0.0, 42.0]], "atoms_Å": ["Zn 1.61 0.16 1.34 held", "O 1.61 1.97 1.00 held", "Zn 12.90 2.58 1.82 held", "O 12.90 4.54 1.96 held", "Zn -0.00 5.18 3.88 held", "O 0.00 1.94 3.77 held", "Zn 1.62 2.56 4.68 held", "O 1.61 4.53 4.76 held", "Zn 1.62 5.15 6.67", "O 1.62 1.94 6.60", "Zn 0.02 2.54 7.61", "O 0.01 4.53 7.63", "Zn 0.01 5.12 9.55", "O 12.89 1.93 9.50", "Zn 1.59 2.61 10.45", "O 1.62 4.53 10.50", "Zn 4.83 0.16 1.34 held", "O 4.84 1.97 1.00 held", "Zn 3.22 2.58 1.82 held", "O 3.22 4.54 1.96 held", "Zn 3.22 5.18 3.88 held", "O 3.23 1.94 3.77 held", "Zn 4.84 2.56 4.68 held", "O 4.84 4.53 4.76 held", "Zn 4.82 5.14 6.66", "O 4.81 1.93 6.58", "Zn 3.22 2.53 7.62", "O 3.23 4.52 7.63", "Zn 3.25 5.11 9.54", "O 3.25 1.93 9.52", "Zn 4.85 2.62 10.47", "O 4.85 4.54 10.52", "Zn 8.06 0.16 1.34 held", "O 8.06 1.97 1.00 held", "Zn 6.45 2.58 1.82 held", "O 6.45 4.54 1.96 held", "Zn 6.45 5.18 3.88 held", "O 6.45 1.94 3.77 held", "Zn 8.07 2.56 4.68 held", "O 8.06 4.53 4.76 held", "Zn 8.07 5.15 6.66", "O 8.06 1.94 6.59", "Zn 6.42 2.54 7.51", "O 6.45 4.53 7.60", "Zn 6.44 5.12 9.52", "O 6.43 1.92 9.43", "Zn 8.07 2.76 9.98", "O 8.06 4.57 10.49", "Zn 11.28 0.16 1.34 held", "O 11.29 1.97 1.00 held", "Zn 9.68 2.58 1.82 held", "O 9.67 4.54 1.96 held", "Zn 9.68 5.18 3.88 held", "O 9.68 1.94 3.77 held", "Zn 11.29 2.56 4.68 held", "O 11.29 4.53 4.76 held", "Zn 11.31 5.14 6.67", "O 11.33 1.93 6.58", "Zn 9.71 2.55 7.50", "O 9.68 4.53 7.60", "Zn 9.69 5.14 9.53", "O 9.69 1.93 9.40", "Zn 11.26 2.63 10.43", "O 11.29 4.54 10.48", "N 14.85 1.43 12.14", "C 14.18 1.46 13.45", "C 13.74 2.85 13.90", "C 13.00 2.80 15.24", "C 12.59 4.16 15.79", "C 11.87 4.06 17.13", "C 11.49 5.41 17.73", "C 10.81 5.30 19.10", "C 10.44 6.66 19.70", "H 15.85 1.58 12.26", "H 14.74 0.48 11.66", "H 14.84 1.02 14.24", "H 13.32 0.77 13.40", "H 14.64 3.50 13.99", "H 13.12 3.32 13.12", "H 13.64 2.29 15.99", "H 12.10 2.16 15.14", "H 13.49 4.80 15.90", "H 11.94 4.68 15.06", "H 10.96 3.44 17.02", "H 12.52 3.52 17.85", "H 10.82 5.95 17.03", "H 12.39 6.04 17.82", "H 11.48 4.77 19.79", "H 9.91 4.67 19.01", "H 9.76 7.21 19.02", "H 11.33 7.28 19.86", "H 9.92 6.55 20.67", "N 11.05 1.47 12.13", "C 9.82 1.51 12.95", "C 9.53 2.90 13.51", "C 8.67 2.83 14.77", "C 8.37 4.19 15.41", "C 7.68 4.08 16.77", "C 7.37 5.43 17.41", "C 6.70 5.30 18.78", "C 6.35 6.66 19.40", "H 11.85 1.64 12.73", "H 11.17 0.51 11.67", "H 9.92 0.79 13.79", "H 8.99 1.14 12.32", "H 10.50 3.39 13.76", "H 9.07 3.55 12.74", "H 9.19 2.19 15.52", "H 7.72 2.31 14.55", "H 9.32 4.74 15.54", "H 7.76 4.80 14.72", "H 6.74 3.50 16.65", "H 8.32 3.48 17.45", "H 6.71 6.01 16.74", "H 8.30 6.01 17.51", "H 7.36 4.74 19.46", "H 5.78 4.70 18.68", "H 5.69 7.24 18.74", "H 7.26 7.26 19.58", "H 5.84 6.54 20.37", "N 5.45 1.45 12.16", "C 5.03 1.48 13.57", "C 4.74 2.88 14.10", "C 4.17 2.83 15.52", "C 3.81 4.19 16.11", "C 3.15 4.09 17.49", "C 2.76 5.44 18.09", "C 2.12 5.32 19.47", "C 1.72 6.68 20.06", "H 6.47 1.57 12.10", "H 5.25 0.49 11.72", "H 5.79 0.99 14.21", "H 4.13 0.85 13.67", "H 5.66 3.49 14.07", "H 4.02 3.38 13.42", "H 4.90 2.33 16.19", "H 3.28 2.19 15.53", "H 4.71 4.83 16.17", "H 3.11 4.71 15.42", "H 2.25 3.44 17.42", "H 3.84 3.56 18.18", "H 2.06 5.95 17.40", "H 3.65 6.09 18.15", "H 2.83 4.82 20.16", "H 1.24 4.66 19.41", "H 1.01 7.20 19.40", "H 2.60 7.33 20.18", "H 1.25 6.57 21.05"]}, "run_times": ["rev-vdW-DF2 relaxation of a molecule in VASP, with the learned potential PET-MAD-S choosing the steps, 2 runs (28 atoms): 209 to 240 s each on 32 vCPUs (AMD EPYC, Intel Xeon).", "single points of a molecule in VASP, in rev-vdW-DF2, optB88-vdW, BEEF-vdW (28 atoms): 288 s on 32 vCPUs (AMD EPYC).", "single points of a molecule in VASP, in r²SCAN+rVV10 (28 atoms): 267 s on 32 vCPUs (AMD EPYC).", "search over packings with the learned potential PET-MAD-S and D3, 12 runs (68 to 148 atoms): 185 to 1,237 s each on 32 vCPUs (AMD EPYC, Intel Xeon).", "rev-vdW-DF2 relaxation in VASP, with the learned potential PET-MAD-S choosing the steps, 12 runs (60 to 148 atoms): 269 to 1,192 s each on 32 vCPUs (AMD EPYC, Intel Xeon).", "single points in VASP, in rev-vdW-DF2, optB88-vdW, BEEF-vdW, 4 runs (60 to 148 atoms): 498 to 1,721 s each on 32 vCPUs (AMD EPYC, Intel Xeon).", "single points in VASP, in r²SCAN+rVV10, 6 runs (32 to 148 atoms): 637 to 2,239 s each on 32 vCPUs (AMD EPYC, Intel Xeon).", "single points in VASP, in rev-vdW-DF2, with spin, 3 runs (60 to 148 atoms): 307 to 789 s each on 32 vCPUs (AMD EPYC, Intel Xeon).", "rev-vdW-DF2 relaxation in VASP, with the learned potential PET-MAD-S choosing the steps, 6 runs (32 to 48 atoms): 331 to 665 s each on 16 vCPUs (AMD EPYC).", "single points in VASP, in rev-vdW-DF2, optB88-vdW, BEEF-vdW, 2 runs (32 to 48 atoms): 844 to 1,157 s each on 16 vCPUs (AMD EPYC, Intel Xeon).", "search over packings with the learned potential PET-MAD-S and D3, 6 runs (42 to 60 atoms): 218 to 394 s each on 16 vCPUs (AMD EPYC, Intel Xeon)."]}